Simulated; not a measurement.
{"series": "Adsorption of the compounds SiX4 on bare hexagonal La₂O₃(0001), beyond DFT", "what_changes": "the ligands", "about": "These values are gathered from the members' own records, and the series may have further members that aren't given here. A pair of members is compared in the methods that have both. The methods disagree on it if two put it in opposite orders, each by more than any stated margin, and it's otherwise too close to tell if one is within that margin. Signs are counted likewise. A percentage is null where the mean size is within the margin. Agreement between methods doesn't show that they're right.", "quantities": [{"quantity": "adsorption energy, in eV", "methods_and_checks": ["Plane-wave PAW DFT, with one adsorbate in a periodic slab's cell. A learned potential proposed the poses, r²SCAN+rVV10 relaxed the best, and the other functionals took its lowest structure, which they relaxed again on metals and left as it was elsewhere, so another form may be lower in them. Each value is for the lowest structure found in which the adsorbate stays whole, counted from the clean slab and the free adsorbate, and is negative for binding. A member that reacted in every start, or in effect in its lowest structure, is missing. Reactions weren't searched for and no barrier was calculated, so a member with no remark on a lower product may be only metastable too. Members can also differ in their cell, as each one's coverage shows, and unlike surfaces in their slab's thickness and in how fully they're ended. The methods beyond DFT are single points on r²SCAN+rVV10's structures. The RPA takes the whole slab and PBEsol's orbitals, and rSE adds renormalised single excitations. A CCSD(T)-corrected value is RPA+rSE's on the slab, or failing that r²SCAN+rVV10's, plus CCSD(T)'s difference from it on a capped cluster."], "members": [{"member": "SiH4", "note": "0.8 per nm²; Si bonded to the surface's O at 1.81 Å; in r²SCAN+rVV10 its class is unchecked against measurements; in RPA+rSE its class is unchecked against measurements", "RPA+rSE": -0.41, "RPA": -0.37, "r²SCAN+rVV10": -0.57, "rev-vdW-DF2": -0.35, "RPBE-D3": -0.16, "HSE06-D3": -0.8, "ωB97M-V": -0.56}, {"member": "SiCl4", "note": "0.8 per nm²; Si bonded to the surface's O at 1.68 Å; the search also met a lower product of a reaction, at -2.82 eV in r²SCAN+rVV10; in r²SCAN+rVV10 its class is unchecked against measurements; in RPA+rSE its class is unchecked against measurements", "RPA+rSE": -1.49, "RPA": -1.51, "r²SCAN+rVV10": -1.75, "rev-vdW-DF2": -1.45, "RPBE-D3": -1.15, "HSE06-D3": -2.22, "ωB97M-V": -1.76}], "agreement": {"margin": 0.05, "all methods": {"on_each_member's_sign": {"agree": 2, "disagree": 0}, "on_each_pair's_order": {"agree": 1, "disagree": 0}}, "RPA against RPA+rSE": {"on_each_member's_sign": {"agree": 2, "disagree": 0}, "on_each_pair's_order": {"agree": 1, "disagree": 0}, "mean_difference": 0.01, "mean_absolute_difference_as_percent_of_the_mean_size": 3.2, "mean_absolute_difference_in_changes_between_members_as_percent_of_their_mean_size": 5.6}, "r²SCAN+rVV10 against RPA+rSE": {"on_each_member's_sign": {"agree": 2, "disagree": 0}, "on_each_pair's_order": {"agree": 1, "disagree": 0}, "mean_difference": -0.21, "mean_absolute_difference_as_percent_of_the_mean_size": 22.1, "mean_absolute_difference_in_changes_between_members_as_percent_of_their_mean_size": 9.3}, "rev-vdW-DF2 against RPA+rSE": {"on_each_member's_sign": {"agree": 2, "disagree": 0}, "on_each_pair's_order": {"agree": 1, "disagree": 0}, "mean_difference": 0.05, "mean_absolute_difference_as_percent_of_the_mean_size": 5.3, "mean_absolute_difference_in_changes_between_members_as_percent_of_their_mean_size": 1.9}, "RPBE-D3 against RPA+rSE": {"on_each_member's_sign": {"agree": 2, "disagree": 0}, "on_each_pair's_order": {"agree": 1, "disagree": 0}, "mean_difference": 0.295, "mean_absolute_difference_as_percent_of_the_mean_size": 31.1, "mean_absolute_difference_in_changes_between_members_as_percent_of_their_mean_size": 8.3}, "HSE06-D3 against RPA+rSE": {"on_each_member's_sign": {"agree": 2, "disagree": 0}, "on_each_pair's_order": {"agree": 1, "disagree": 0}, "mean_difference": -0.56, "mean_absolute_difference_as_percent_of_the_mean_size": 58.9, "mean_absolute_difference_in_changes_between_members_as_percent_of_their_mean_size": 31.5}, "ωB97M-V against RPA+rSE": {"on_each_member's_sign": {"agree": 2, "disagree": 0}, "on_each_pair's_order": {"agree": 1, "disagree": 0}, "mean_difference": -0.21, "mean_absolute_difference_as_percent_of_the_mean_size": 22.1, "mean_absolute_difference_in_changes_between_members_as_percent_of_their_mean_size": 11.1}}}]}